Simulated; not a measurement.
{"title": "Diffusion of Na through HfN, as an interstitial", "series": ["Guests in HfN, between the sites", "Na in conducting nitrides, between the sites"], "method": "Plane-wave PAW DFT in our DFT code, in a neutral periodic cell of the ideal crystal, of fixed size, at 0 K, with no zero-point energy or spin–orbit coupling. The learned potential PET-OMat-S 1.0 proposed starting structures, and gives none of the values. r²SCAN relaxed them with quicker settings: a 2×2×2 k-mesh, a smearing of 0.2 eV, coarser grids, larger cores for a host's late metals, and plane waves that fade out around 390 eV. r²SCAN's energies are single points at those structures, on a 6×6×6 mesh (interpolated from a coarser one) with that cutoff at 510 eV and a search for lower electronic and magnetic states, and are extrapolated from a smearing of 0.1 eV to none. PBEsol, RPBE and optB86b-vdW gave single points on the coarse mesh, with spin only where r²SCAN has moments and with those structures stretched to each one's own lattice, and take r²SCAN's correction for the mesh.", "search": "The potential found 6 forms and tried 18 paths between them. r²SCAN then made 8 relaxations, screened the saddles that could matter by single points, and made 1 climbing-image elastic band, from bent starts. No saddle's vibrations were calculated. The search lets the guest push out a host atom that stays near, but adds no other defect to the ideal crystal. This is diffusion through the perfect lattice, while in a real film grain boundaries are often much faster.", "definitions": "The migration barrier is the highest saddle of the lowest path found on which the guest can travel without end, over the defect's lowest form. The highest saddle over the guest's own element is the solution energy plus the barrier. The guest comes from body-centred cubic Na. A relaxation volume is by how much the defect would swell a free crystal, and directions are on the conventional cell's three axes.", "known_errors": "Interstitials' barriers in compounds haven't been checked against measurements. In tests, a final mesh 1.6 times as dense moved 9 barriers by 0.01 eV on average (0.4% of their size, and 0.03 eV at most), and 21 vacancies' formation energies by 0.03 eV on average (1.4% of their size, and 0.13 eV at most). Cells of twice the size moved 14 barriers by 0.09 eV on average (3.0% of their size, and 0.39 eV at most), and 12 vacancies' formation energies by 0.07 eV on average (2.3% of their size, and 0.29 eV at most). VASP in our DFT code's place moved 7 barriers by 0.01 eV on average (0.3% of their size, and 0.02 eV at most), and 4 vacancies' formation energies by 0.01 eV on average (0.3% of their size, and 0.02 eV at most). The search can miss a lower path or form. Of 53 routes that a test searched again, twice as hard and with other potentials, 4 ended with a saddle or a resting form over 0.1 eV lower, and 2 with one that much higher, by up to 23% of the barrier. ", "host": {"name": "HfN", "structure": "rock salt", "space_group": "Fm-3m (225)", "r²SCAN lattice constants, Å": [4.526, 4.526, 4.526], "r²SCAN bulk modulus, GPa": 282, "supercell": "128 sites, at least 12.8 Å from their images", "formation energy, eV per atom": {"r²SCAN": -1.88, "PBEsol": -1.88, "RPBE": -1.46, "optB86b-vdW": -1.88}, "r²SCAN mean Bader charges, e": {"Hf": 2.02, "N": -2.02}, "r²SCAN chemical potentials, in eV from the pure elements'": {"Hf-rich (where N vacancies cost nothing)": {"Hf": -0.43, "N": -3.33}, "N-rich (where Hf vacancies cost nothing)": {"Hf": -1.31, "N": -2.44}}}, "values": {"migration barrier, eV": {"r²SCAN": 1.29, "PBEsol": 1.27, "RPBE": 1.11, "optB86b-vdW": 1.26}, "solution energy, eV": {"r²SCAN": 9.65, "PBEsol": 9.9, "RPBE": 9.74, "optB86b-vdW": 9.66}, "highest saddle over the guest's own element, eV": {"r²SCAN": 10.94, "PBEsol": 11.17, "RPBE": 10.85, "optB86b-vdW": 10.91}, "directions": "That barrier is for travel in all three dimensions.", "agreement": "r²SCAN, PBEsol, RPBE and optB86b-vdW put the migration barrier from 1.11 to 1.29 eV, a spread of 14% of r²SCAN's value."}, "rates": {"about": "Each is log₁₀ of a rate in s⁻¹, as ν exp(−E/kT) with that functional's energy. ν is 7.2 THz, the frequency in a sine-shaped well of the limiting hop's r²SCAN height, length and mass. That leaves out the entropy and the number of equivalent hops, which can add two or more decades, and an error of 0.1 eV is 0.75 decades at 400 °C.", "one interstitial's passages over the highest saddle": {"100 °C": {"r²SCAN": -4.5, "PBEsol": -4.3, "RPBE": -2.2, "optB86b-vdW": -4.1}, "400 °C": {"r²SCAN": 3.2, "PBEsol": 3.3, "RPBE": 4.5, "optB86b-vdW": 3.5}, "800 °C": {"r²SCAN": 6.8, "PBEsol": 6.9, "RPBE": 7.6, "optB86b-vdW": 7.0}}}, "the lowest form, in r²SCAN": {"form": "The guest lies off the sites, 1.95 Å from the nearest.", "guest's nearest atoms' distances, Å": {"N": [2.05, 2.05, 2.05, 2.06], "Hf": [2.31, 2.31, 2.31, 2.31]}, "guest's Bader charge, e": 0.73, "guest's Bader volume, Å³": 4.9, "guest's moment, μB": 0.0, "relaxation volume, Å³": 16.6, "atoms around the guest (x y z from it, Å)": "N -1.19 1.18 1.18; N 1.18 1.18 -1.19; N 1.18 -1.19 1.18; N -1.19 -1.19 -1.19; Hf -1.33 1.33 -1.33; Hf -1.33 -1.33 1.33; Hf 1.33 -1.33 -1.33; Hf 1.33 1.33 1.33"}, "the highest saddle, in r²SCAN": {"on a hop in which": "the guest moves 2.26 Å", "guest's nearest atoms' distances, Å": {"N": [1.94, 1.94], "Hf": [2.16, 2.16]}, "guest's Bader charge, e": 0.73, "guest's Bader volume, Å³": 5.3, "guest's moment, μB": 0.0, "relaxation volume, Å³": 19.3, "atoms around the guest (x y z from it, Å)": "N 1.37 0.00 -1.37; N -1.37 0.00 1.37; Hf -1.53 0.00 -1.53; Hf 1.53 0.00 1.53; N -1.12 -2.15 -1.12; N 1.12 2.15 1.12; N -1.12 2.16 -1.12; N 1.12 -2.16 1.12; Hf 1.18 -2.29 -1.19; Hf 1.19 2.29 -1.18; Hf -1.18 2.29 1.19; Hf -1.19 -2.29 1.18"}, "path": {"about": "Energies here are r²SCAN's with the quicker settings, over form A, which is the lowest with the final ones. These hops can be repeated without end, and each round advances the guest by 2.26 Å along [0 1 0] on average.", "forms": {"A": {"energy, eV": 0.0, "form": "The guest lies off the sites, 1.95 Å from the nearest."}}, "hops": [{"from": "A", "to": "A", "in which": "the guest moves 2.26 Å", "top, eV": 1.28}]}, "run_times": ["r²SCAN relaxation of the perfect supercell, in our DFT code (128 atoms): 129 s on 16 vCPUs (AMD EPYC).", "r²SCAN single points at the full cutoff, on the fine mesh with a search for lower electronic states, and on the coarse mesh, in our DFT code, 3 runs (128 to 129 atoms): 49 to 53 s each on one H100.", "single points in PBEsol, RPBE, optB86b-vdW, in our DFT code, 2 runs (128 to 129 atoms): 206 to 882 s each on 8 vCPUs (AMD EPYC).", "relaxations of a reference crystal or molecule in each functional, in our DFT code, 8 runs (2 atoms): 7 to 22 s each on 8 vCPUs (AMD EPYC).", "a search for forms and paths with the learned potential PET-OMat-S 1.0, which only proposes structures (129 atoms): 310 s on 8 vCPUs (Intel Xeon).", "a stretch of the search for the lowest path, which is many r²SCAN relaxations and elastic bands, in our DFT code (129 atoms): 1,572 s on 16 vCPUs (AMD EPYC)."]}